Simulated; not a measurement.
{"material": "Pm-3m MgAg(100) on R-3c GaBO₃(10-14)", "family": "metals on semiconductors and insulators", "design": {"substrate": "GaBO3", "film": "MgAg", "fit": 1}, "method": "One abrupt interface between two stoichiometric slabs in vacuum, at 0 K, with the film strained to the substrate. Indices are on the axes of each space group's standard setting. Each crystal was relaxed beforehand in r²SCAN+rVV10 in VASP. The learned potential PET-MAD ranked its faces and endings, and with D3 chose the arrangement, and but for magnetic metals and some other magnets set the film's thinning and inner displacements and each slab's far face, which DFT holds as they are. r²SCAN+rVV10 in our DFT code (PAW, 480 eV, dipole correction) relaxed up to 6 Å on each side of the interface, and the same atoms of each slab alone, for up to three pairs of endings. The values are those of the pair with the highest work of separation less the cost of its two cuts, which is the potential's less what the bare slabs gain in DFT. Band edges are those of the unstrained bulk crystals in HSE06, plus any spin–orbit shift from r²SCAN in VASP, lined up by the atoms' potentials in each slab's middle, and followed to the interface along any field there.", "check_against_measurements": {"summary": "The barriers were compared with published measurements on 249 pairs, whatever face was measured and with a pair's two barriers related by its measured gap, and were 0.45 eV off for electrons and 0.53 for holes (root mean square), with the largest misses on wide gaps. Their differences between two substrates under one metal beat predicting none, though for electrons only narrowly without the gaps of over 5 eV, but those between two metals on one substrate didn't: they were 0.44 eV off against 0.38, though 70% of those measured at 0.2 eV or more had the right sign. The works were compared with those of 62 pairs, mostly from liquid drops on ceramics or glass and then raised by 28% (the median by which the solid metals' calculated surface energies exceed their liquids' measured surface tensions), and were 0.76 J/m² too high on average, most of all on nitrides, SiC and diamond, and their differences were worse than predicting none (1.04 against 0.54 J/m²). The dipole is unchecked. Where two metals' barriers were calculated to differ by 0.65 eV or more, the measured difference was typically a third of that, so a ranking of metals is the calculation's, and may not hold in real contacts. The 25 electron barriers that were calculated at 0.6 eV or less, with 1.5 eV or more for holes, were 0.5 eV too low on average. About a fifth of the library was added after this comparison: most of its magnets, ordered alloys and semimetals, every crystal of over 24 atoms, and those with Pr, Nd or a noble gas. Eleven electron barriers with those metals, seven of them Cr's, were then 0.77 eV off, or 0.43 without Cr on BN, which was 2.2 eV too low. Three more were stopped unfinished.", "properties": {"electron barrier": {"bar": "missed, with an error in a change of substrate of 0.63 eV, against a bar of 0.40 and 1.31 for predicting no change", "least_change_taken_as_resolved": "0.65 eV"}, "hole barrier": {"bar": "missed, with an error in a change of substrate of 0.80 eV, against a bar of 0.40 and 1.71 for predicting no change", "least_change_taken_as_resolved": "0.8 eV"}}, "failed": {"a barrier's change between two metals on one substrate": "an error of 0.44 eV, against a bar of 0.40 and 0.38 for predicting no change", "work of separation": "an error in a change of 1.04 J/m², against a bar of 0.45 and 0.54 for predicting no change"}}, "warnings": ["Nothing tests how far the two crystals would react in time, or whether this interface could be grown. Other faces, endings or oxygen contents can give very different values."], "caution": "Some of these results are doubtful; see the notes after them.", "substrate": {"formula": "GaBO3", "space_group": "R-3c", "lattice_lengths_A": [4.572, 4.572, 14.143], "face": "(10-14)", "cells_in_the_ending": 1, "outer_planes_before_relaxing": "O₂, Ga₂B₂O₂ at 0.8 Å, O₂ at 1.6 Å, O₂ at 2.6 Å", "on_the_relaxed_bare_face": "each element's outermost atom lies at a depth of 0.0 Å for O, 0.7 Å for B and 0.9 Å for Ga", "hse06_gap_eV": 6.31, "r2scan_rvv10_gap_without_spin_orbit_coupling_eV": 5.06, "spin_orbit_coupling_included": true, "bare_ionisation_energy_eV": 9.39, "bare_electron_affinity_eV": 3.08}, "film": {"formula": "MgAg", "space_group": "Pm-3m", "lattice_lengths_A": [3.286, 3.286, 3.286], "face": "(100)", "cells_in_the_ending": 1, "outer_planes_before_relaxing": "Mg, Ag at 1.6 Å", "on_the_relaxed_bare_face": "each element's outermost atom lies at a depth of 0.0 Å for Mg and 1.6 Å for Ag", "note": "The lattice lengths are the unstrained crystal's, and the bare levels the strained film's.", "bare_work_function_eV": 3.52}, "fit": "6 cells of MgAg(100) on 2 of GaBO₃(10-14), with [011] along [1-210], in 64.7 Å² and 188 atoms; the film is strained by +1.5% and −1.6% in the plane and +0.4% along its normal", "values": {"electron_barrier_eV": 1.66, "hole_barrier_eV": 4.65, "work_of_separation_J_per_m2": 1.38, "shortest_distance_across_A": 1.93, "interface_dipole_eV": -1.22}, "standard_errors": {}, "definitions": {"electron_barrier_eV": "The substrate's conduction edge less the Fermi level.", "hole_barrier_eV": "The Fermi level less the substrate's valence edge.", "work_of_separation_J_per_m2": "The energy to part the interface into two relaxed slabs, with the film still strained.", "shortest_distance_across_A": "The shortest distance between an atom of the substrate and one of the film.", "interface_dipole_eV": "How far joining raises the film's levels against the substrate's, from where a common vacuum level puts them."}, "search": ["the learned potential PET-MAD, with D3's dispersion, relaxed 32 placings of 2 pairs of endings, and has a work of separation of 1.81 J/m² for this one", "GaBO₃ ends, before relaxing and in one cell of its face, in O₂, Ga₂B₂O₂ at 0.8 Å, O₂ at 1.6 Å, O₂ at 2.6 Å", "MgAg ends, before relaxing and in one cell of its face, in Mg, Ag at 1.6 Å"], "other_endings": ["in the same DFT with MgAg ending in Ag, Mg at 1.6 Å, which ranks 0.81 J/m² behind: electron barrier 1.73 eV, hole barrier 4.57 eV, dipole −0.57 eV and work of separation 0.58 J/m², with a bare work function of 4.24 eV for MgAg and Ag–O nearest across (its joined cell's furthest atom, of Ag, moved 0.26 Å)"], "bonding": "shortest distance across 1.93 Å (Mg–O, the film's atom first); contacts within 1.17 times their covalent radii and 0.7 Å of both atoms' shortest: Mg–O 10.8 per nm² at 1.93–2.24 Å, Mg–Ga 3.1 per nm² at 2.71–3.02 Å", "structure": {"cell_A": [[4.572, 0.0, 0.0], [0.0, 14.155, 0.0], [0.0, 0.0, 44.8]], "symbols": "O O Ga Ga B B O O O O O O Ga Ga B B O O O O O O Ga Ga B B O O O O O O Ga Ga B B O O O O O O Ga Ga B B O O O O O O Ga Ga B B O O O O O O Ga Ga B B O O O O O O Ga Ga B B O O O O O O Ga Ga B B O O O O O O Ga Ga B B O O O O O O Ga Ga B B O O O O O O Ga Ga B B O O O O O O Ga Ga B B O O O O O O Ga Ga B B O O O O Ag Mg Ag Mg Ag Mg Ag Mg Ag Mg Ag Mg Ag Mg Ag Mg Ag Mg Ag Mg Ag Mg Ag Mg Ag Mg Ag Mg Ag Mg Ag Mg Ag Mg Ag Mg Ag Mg Ag Mg Ag Mg Ag Mg Ag Mg Ag Mg", "substrate_atoms": 140, "positions_from_the_learned_potential_A": [[1.49, 4.34, 7.04], [3.08, 0.8, 7.04], [4.49, 7.06, 7.94], [0.08, 3.52, 7.94], [2.36, 1.7, 7.73], [2.21, 5.24, 7.73], [0.96, 1.72, 7.7], [3.61, 5.26, 7.7], [3.01, 2.64, 8.57], [1.56, 6.18, 8.57], [3.87, 0.25, 9.75], [0.7, 3.79, 9.75], [2.31, 2.92, 10.46], [2.26, 6.46, 10.46], [0.0, 4.7, 10.51], [4.57, 1.16, 10.51], [3.2, 4.7, 10.46], [1.37, 1.16, 10.46], [0.69, 5.59, 11.28], [3.88, 2.05, 11.28], [1.6, 3.22, 12.33], [2.97, 6.76, 12.33], [4.57, 5.88, 13.12], [4.57, 2.34, 13.12], [2.29, 0.57, 13.12], [2.29, 4.11, 13.12], [0.91, 0.57, 13.12], [3.66, 4.11, 13.12], [2.97, 1.46, 13.92], [1.6, 5.0, 13.92], [3.88, 6.18, 14.96], [0.69, 2.64, 14.96], [2.29, 1.76, 15.76], [2.29, 5.3, 15.76], [4.57, 3.53, 15.76], [4.57, 7.07, 15.76], [3.19, 3.53, 15.76], [1.38, 7.07, 15.76], [0.69, 4.42, 16.55], [3.88, 0.88, 16.55], [1.6, 2.05, 17.6], [2.97, 5.59, 17.6], [4.57, 4.71, 18.4], [4.57, 1.17, 18.4], [2.29, 6.48, 18.4], [2.29, 2.94, 18.4], [0.91, 6.48, 18.4], [3.66, 2.94, 18.4], [2.97, 0.29, 19.19], [1.6, 3.83, 19.19], [3.89, 5.0, 20.27], [0.67, 1.48, 20.3], [2.26, 0.62, 21.01], [2.3, 4.13, 21.02], [0.02, 2.38, 21.1], [0.02, 5.89, 21.02], [3.21, 2.37, 21.2], [1.39, 5.91, 21.12], [0.72, 3.32, 21.85], [3.89, 6.83, 21.77], [1.43, 0.78, 22.83], [3.02, 4.57, 23.01], [0.13, 3.7, 23.71], [4.41, 14.03, 23.69], [2.49, 5.53, 23.83], [1.94, 1.05, 24.05], [1.13, 5.61, 24.05], [3.24, 1.35, 24.3], [3.28, 6.42, 24.54], [1.01, 0.77, 25.06], [1.49, 11.42, 7.04], [3.08, 7.88, 7.04], [4.49, 14.14, 7.94], [0.08, 10.6, 7.94], [2.36, 8.78, 7.73], [2.21, 12.32, 7.73], [0.96, 8.8, 7.7], [3.61, 12.34, 7.7], [3.01, 9.72, 8.57], [1.56, 13.26, 8.57], [3.87, 7.33, 9.75], [0.7, 10.87, 9.75], [2.31, 10.0, 10.46], [2.26, 13.53, 10.46], [0.0, 11.77, 10.51], [4.57, 8.24, 10.51], [3.2, 11.78, 10.46], [1.37, 8.24, 10.46], [0.69, 12.67, 11.28], [3.88, 9.13, 11.28], [1.6, 10.3, 12.33], [2.97, 13.84, 12.33], [4.57, 12.96, 13.12], [4.57, 9.42, 13.12], [2.29, 7.65, 13.12], [2.29, 11.19, 13.12], [0.91, 7.65, 13.12], [3.66, 11.19, 13.12], [2.97, 8.54, 13.92], [1.6, 12.08, 13.92], [3.88, 13.25, 14.96], [0.69, 9.71, 14.96], [2.29, 8.84, 15.76], [2.29, 12.37, 15.76], [4.57, 10.6, 15.76], [4.57, 14.14, 15.76], [3.19, 10.6, 15.76], [1.38, 14.14, 15.76], [0.69, 11.49, 16.55], [3.88, 7.96, 16.55], [1.6, 9.13, 17.6], [2.97, 12.67, 17.6], [4.57, 11.79, 18.4], [4.57, 8.25, 18.4], [2.29, 13.56, 18.4], [2.29, 10.02, 18.4], [0.91, 13.56, 18.4], [3.66, 10.02, 18.4], [2.97, 7.37, 19.19], [1.6, 10.91, 19.19], [3.87, 12.08, 20.27], [0.69, 8.53, 20.24], [2.3, 7.69, 20.94], [2.28, 11.25, 20.95], [0.0, 9.44, 20.98], [4.54, 12.97, 21.07], [3.21, 9.45, 21.06], [1.34, 12.97, 21.1], [0.72, 10.33, 21.76], [3.79, 13.8, 21.9], [1.68, 8.02, 22.88], [2.95, 11.42, 22.92], [0.06, 10.6, 23.48], [0.08, 7.17, 23.45], [2.3, 12.19, 23.86], [2.31, 8.9, 23.73], [0.91, 12.28, 23.88], [3.69, 8.92, 23.81], [3.06, 12.87, 24.78], [1.54, 9.73, 24.51], [3.71, 4.73, 37.76], [1.43, 4.73, 36.21], [3.71, 4.73, 34.54], [1.43, 4.73, 32.92], [3.72, 4.73, 31.28], [1.38, 4.75, 29.62], [3.59, 4.65, 27.91], [1.21, 4.73, 26.27], [3.71, 9.45, 37.76], [1.43, 9.45, 36.21], [3.71, 9.45, 34.54], [1.43, 9.45, 32.92], [3.72, 9.45, 31.28], [1.41, 9.4, 29.67], [3.67, 9.45, 27.95], [1.37, 9.51, 26.48], [1.43, 7.09, 37.76], [3.71, 7.09, 36.21], [1.43, 7.09, 34.54], [3.72, 7.09, 32.92], [1.43, 7.09, 31.28], [3.64, 7.07, 29.63], [1.26, 7.09, 27.91], [3.51, 7.03, 26.45], [3.71, 0.01, 37.76], [1.43, 0.01, 36.21], [3.71, 0.01, 34.54], [1.43, 0.01, 32.92], [3.72, 0.01, 31.28], [1.5, 0.03, 29.72], [3.86, 0.09, 28.16], [1.65, 14.05, 26.67], [1.43, 11.81, 37.76], [3.71, 11.81, 36.21], [1.43, 11.81, 34.54], [3.72, 11.81, 32.92], [1.43, 11.81, 31.28], [3.71, 11.8, 29.69], [1.41, 11.74, 28.08], [3.73, 11.95, 26.53], [1.43, 2.37, 37.76], [3.71, 2.37, 36.21], [1.43, 2.37, 34.54], [3.72, 2.37, 32.92], [1.43, 2.37, 31.28], [3.78, 2.41, 29.66], [1.57, 2.42, 27.99], [4.1, 2.12, 26.01]], "relaxed_positions_A": [[1.49, 4.34, 7.04], [3.08, 0.8, 7.04], [4.49, 7.06, 7.94], [0.08, 3.52, 7.94], [2.36, 1.7, 7.73], [2.21, 5.24, 7.73], [0.96, 1.72, 7.7], [3.61, 5.26, 7.7], [3.01, 2.64, 8.57], [1.56, 6.18, 8.57], [3.87, 0.25, 9.75], [0.7, 3.79, 9.75], [2.31, 2.92, 10.46], [2.26, 6.46, 10.46], [0.0, 4.7, 10.51], [4.57, 1.16, 10.51], [3.2, 4.7, 10.46], [1.37, 1.16, 10.46], [0.69, 5.59, 11.28], [3.88, 2.05, 11.28], [1.6, 3.22, 12.33], [2.97, 6.76, 12.33], [4.57, 5.88, 13.12], [4.57, 2.34, 13.12], [2.29, 0.57, 13.12], [2.29, 4.11, 13.12], [0.91, 0.57, 13.12], [3.66, 4.11, 13.12], [2.97, 1.46, 13.92], [1.6, 5.0, 13.92], [3.88, 6.18, 14.96], [0.69, 2.64, 14.96], [2.29, 1.76, 15.76], [2.29, 5.3, 15.76], [4.57, 3.53, 15.76], [4.57, 7.07, 15.76], [3.19, 3.53, 15.76], [1.38, 7.07, 15.76], [0.69, 4.42, 16.55], [3.88, 0.88, 16.55], [1.6, 2.05, 17.6], [2.97, 5.59, 17.6], [4.57, 4.71, 18.4], [4.57, 1.17, 18.4], [2.29, 6.48, 18.4], [2.29, 2.94, 18.4], [0.91, 6.48, 18.4], [3.66, 2.94, 18.4], [2.97, 0.29, 19.19], [1.6, 3.83, 19.19], [3.89, 4.97, 20.21], [0.68, 1.49, 20.25], [2.24, 0.59, 21.04], [2.31, 4.11, 21.05], [0.01, 2.38, 21.07], [0.03, 5.86, 20.96], [3.21, 2.35, 21.14], [1.4, 5.87, 21.02], [0.71, 3.3, 21.82], [3.9, 6.77, 21.71], [1.42, 0.86, 22.8], [3.04, 4.48, 22.93], [0.16, 3.69, 23.71], [4.41, 14.04, 23.68], [2.5, 5.46, 23.72], [1.94, 1.13, 24.03], [1.13, 5.54, 23.84], [3.24, 1.42, 24.25], [3.29, 6.29, 24.47], [1.02, 0.82, 25.04], [1.49, 11.42, 7.04], [3.08, 7.88, 7.04], [4.49, 14.14, 7.94], [0.08, 10.6, 7.94], [2.36, 8.78, 7.73], [2.21, 12.32, 7.73], [0.96, 8.8, 7.7], [3.61, 12.34, 7.7], [3.01, 9.72, 8.57], [1.56, 13.26, 8.57], [3.87, 7.33, 9.75], [0.7, 10.87, 9.75], [2.31, 10.0, 10.46], [2.26, 13.53, 10.46], [0.0, 11.77, 10.51], [4.57, 8.24, 10.51], [3.2, 11.78, 10.46], [1.37, 8.24, 10.46], [0.69, 12.67, 11.28], [3.88, 9.13, 11.28], [1.6, 10.3, 12.33], [2.97, 13.84, 12.33], [4.57, 12.96, 13.12], [4.57, 9.42, 13.12], [2.29, 7.65, 13.12], [2.29, 11.19, 13.12], [0.91, 7.65, 13.12], [3.66, 11.19, 13.12], [2.97, 8.54, 13.92], [1.6, 12.08, 13.92], [3.88, 13.25, 14.96], [0.69, 9.71, 14.96], [2.29, 8.84, 15.76], [2.29, 12.37, 15.76], [4.57, 10.6, 15.76], [4.57, 14.14, 15.76], [3.19, 10.6, 15.76], [1.38, 14.14, 15.76], [0.69, 11.49, 16.55], [3.88, 7.96, 16.55], [1.6, 9.13, 17.6], [2.97, 12.67, 17.6], [4.57, 11.79, 18.4], [4.57, 8.25, 18.4], [2.29, 13.56, 18.4], [2.29, 10.02, 18.4], [0.91, 13.56, 18.4], [3.66, 10.02, 18.4], [2.97, 7.37, 19.19], [1.6, 10.91, 19.19], [3.84, 12.08, 20.24], [0.68, 8.57, 20.24], [2.29, 7.71, 20.96], [2.24, 11.2, 21.09], [0.0, 9.47, 21.06], [4.52, 12.96, 21.05], [3.2, 9.44, 21.03], [1.31, 12.98, 21.04], [0.68, 10.32, 21.87], [3.79, 13.83, 21.86], [1.71, 7.91, 22.79], [2.93, 11.47, 22.9], [-0.01, 10.57, 23.98], [0.1, 7.11, 23.39], [2.28, 12.3, 23.76], [2.39, 8.75, 23.67], [0.92, 12.44, 23.75], [3.76, 8.74, 23.67], [3.02, 13.0, 24.72], [1.68, 9.5, 24.52], [3.73, 4.5, 37.77], [1.44, 4.5, 36.22], [3.73, 4.5, 34.55], [1.45, 4.5, 32.93], [3.73, 4.5, 31.28], [1.39, 4.55, 29.58], [3.61, 4.3, 27.87], [1.28, 4.53, 26.39], [3.73, 9.22, 37.77], [1.44, 9.22, 36.22], [3.73, 9.22, 34.55], [1.45, 9.22, 32.93], [3.73, 9.22, 31.28], [1.39, 9.22, 29.65], [3.62, 9.17, 28.01], [1.31, 9.37, 26.41], [1.44, 6.86, 37.77], [3.73, 6.86, 36.22], [1.45, 6.86, 34.55], [3.73, 6.86, 32.93], [1.45, 6.86, 31.28], [3.65, 6.8, 29.6], [1.26, 6.98, 27.88], [3.52, 6.75, 26.41], [3.73, -0.22, 37.77], [1.44, -0.22, 36.22], [3.73, -0.21, 34.55], [1.45, -0.22, 32.93], [3.73, -0.22, 31.28], [1.54, -0.2, 29.66], [3.91, -0.14, 28.07], [1.77, 13.79, 26.41], [1.44, 11.58, 37.77], [3.73, 11.58, 36.22], [1.45, 11.58, 34.55], [3.73, 11.58, 32.93], [1.45, 11.58, 31.28], [3.76, 11.58, 29.63], [1.49, 11.6, 28.05], [3.79, 11.65, 26.34], [1.44, 2.14, 37.77], [3.73, 2.14, 36.22], [1.45, 2.14, 34.55], [3.73, 2.14, 32.93], [1.45, 2.14, 31.28], [3.81, 2.15, 29.65], [1.59, 2.14, 28.02], [4.13, 2.02, 26.0]], "largest_force_eV_per_A": 0.038}, "notes_on_the_results": {"known_limit": "Against measurements of liquid metals on crystals with a gap, this method's works of separation did worse than predicting no change. They are those of ideal, clean faces, and can be many times the measured ones, above all on diamond, SiC and nitrides. Our DFT code often warns that a k-mesh, which is shifted off Γ, lacks the crystal's symmetry. For 107 bulk crystals with that warning, the HSE06 gaps were within 0.1 eV of VASP's. Its effect on the slabs is untested. ", "warnings": ["The joined cell has rearranged, moving an atom of O in GaBO₃ by 2.0 Å, and another search could end elsewhere."]}, "run_times": ["structure search with the learned potential PET-MAD and D3 (188 atoms): 968 s on 16 vCPUs (AMD EPYC).", "r²SCAN+rVV10 potentials and edges of a bulk crystal in our DFT code (10 atoms): 4 s on 16 vCPUs (AMD EPYC).", "HSE06 band edges of a bulk crystal in our DFT code (10 atoms): 15 s on 16 vCPUs (Intel Xeon).", "r²SCAN+rVV10 relaxation of a slab in our DFT code, 6 runs (48 to 188 atoms): 40 to 2,226 s each on 16 vCPUs (AMD EPYC, Intel Xeon).", "r²SCAN+rVV10 single point of a slab in our DFT code, 5 runs (48 to 188 atoms): 32 to 359 s each on 16 vCPUs (AMD EPYC, Intel Xeon)."]}